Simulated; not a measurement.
{"series": "A monolayer of CuBiP₂S₆, of CuInP₂S₆'s type", "what_changes": "the density of added electrons", "about": "These values are gathered from the members' own records, and the series may have further members that aren't given here. A pair of members is compared in the methods that have both. The methods disagree on it if two put it in opposite orders, each by more than any stated margin, and it's otherwise too close to tell if one is within that margin. Signs are counted likewise. A percentage is null where the mean size is within the margin. Agreement between methods doesn't show that they're right.", "quantities": [{"quantity": "the potential's step in the polar form, in mV", "methods_and_checks": ["Plane-wave PAW DFT in VASP, for free-standing layers with static nuclei, each in its method's own structure. Each layer's type of structure is assumed, and it may never have been made in that form. A step is the electrostatic potential in the vacuum above less that below. The top of the reversal is the highest point of the path by which every cell reverses at once, with the lattice held and with no field or carriers. The response to carriers wasn't checked against measurements in these layers. The atoms are held."], "members": [{"member": "−10×10¹³ electrons/cm²", "r²SCAN+rVV10": 347.2, "PBEsol": 305.9, "PBEsol with spin–orbit coupling": 296.0, "LDA": 281.2}, {"member": "−3×10¹³ electrons/cm²", "r²SCAN+rVV10": 308.4, "PBEsol": 289.1, "PBEsol with spin–orbit coupling": 278.1, "LDA": 273.1}, {"member": "−1×10¹³ electrons/cm²", "r²SCAN+rVV10": 291.4, "PBEsol": 278.2, "PBEsol with spin–orbit coupling": 267.6, "LDA": 269.4}, {"member": "0×10¹³ electrons/cm²", "r²SCAN+rVV10": 281.0, "PBEsol": 273.2, "PBEsol with spin–orbit coupling": 262.6, "LDA": 267.1}, {"member": "+1×10¹³ electrons/cm²", "r²SCAN+rVV10": 285.3, "PBEsol": 276.7, "PBEsol with spin–orbit coupling": 265.7, "LDA": 271.2}, {"member": "+3×10¹³ electrons/cm²", "r²SCAN+rVV10": 293.4, "PBEsol": 282.6, "PBEsol with spin–orbit coupling": 271.8, "LDA": 278.7}], "agreement": {"margin": 0.5, "all methods": {"on_each_member's_sign": {"agree": 6, "disagree": 0}, "on_each_pair's_order": {"agree": 13, "disagree": 2}}, "PBEsol against r²SCAN+rVV10": {"on_each_member's_sign": {"agree": 6, "disagree": 0}, "on_each_pair's_order": {"agree": 15, "disagree": 0}, "mean_difference": -16.8, "mean_absolute_difference_as_percent_of_the_mean_size": 5.6, "mean_absolute_difference_in_changes_between_members_as_percent_of_their_mean_size": 50.2}, "PBEsol with spin–orbit coupling against r²SCAN+rVV10": {"on_each_member's_sign": {"agree": 6, "disagree": 0}, "on_each_pair's_order": {"agree": 15, "disagree": 0}, "mean_difference": -27.5, "mean_absolute_difference_as_percent_of_the_mean_size": 9.1, "mean_absolute_difference_in_changes_between_members_as_percent_of_their_mean_size": 49.3}, "LDA against r²SCAN+rVV10": {"on_each_member's_sign": {"agree": 6, "disagree": 0}, "on_each_pair's_order": {"agree": 13, "disagree": 2}, "mean_difference": -27.7, "mean_absolute_difference_as_percent_of_the_mean_size": 9.2, "mean_absolute_difference_in_changes_between_members_as_percent_of_their_mean_size": 82.4}}}, {"quantity": "the energy of the top of the reversal over the polar form, in meV per cell", "methods_and_checks": ["Plane-wave PAW DFT in VASP, for free-standing layers with static nuclei, each in its method's own structure. Each layer's type of structure is assumed, and it may never have been made in that form. A step is the electrostatic potential in the vacuum above less that below. The top of the reversal is the highest point of the path by which every cell reverses at once, with the lattice held and with no field or carriers. The response to carriers wasn't checked against measurements in these layers. The atoms are held."], "members": [{"member": "−10×10¹³ electrons/cm²", "r²SCAN+rVV10": 148.72, "PBEsol": 63.48, "LDA": 62.1}, {"member": "−3×10¹³ electrons/cm²", "r²SCAN+rVV10": 165.54, "PBEsol": 123.35, "LDA": 123.96}, {"member": "−1×10¹³ electrons/cm²", "r²SCAN+rVV10": 178.52, "PBEsol": 148.47, "LDA": 149.02}, {"member": "0×10¹³ electrons/cm²", "r²SCAN+rVV10": 186.66, "PBEsol": 162.61, "LDA": 163.0}, {"member": "+1×10¹³ electrons/cm²", "r²SCAN+rVV10": 181.16, "PBEsol": 155.21, "LDA": 156.02}, {"member": "+3×10¹³ electrons/cm²", "r²SCAN+rVV10": 170.43, "PBEsol": 141.03, "LDA": 142.6}], "agreement": {"margin": 0.05, "all methods": {"on_each_member's_sign": {"agree": 6, "disagree": 0}, "on_each_pair's_order": {"agree": 15, "disagree": 0}}, "PBEsol against r²SCAN+rVV10": {"on_each_member's_sign": {"agree": 6, "disagree": 0}, "on_each_pair's_order": {"agree": 15, "disagree": 0}, "mean_difference": -39.5, "mean_absolute_difference_as_percent_of_the_mean_size": 23.0, "mean_absolute_difference_in_changes_between_members_as_percent_of_their_mean_size": 145.2}, "LDA against r²SCAN+rVV10": {"on_each_member's_sign": {"agree": 6, "disagree": 0}, "on_each_pair's_order": {"agree": 15, "disagree": 0}, "mean_difference": -39.1, "mean_absolute_difference_as_percent_of_the_mean_size": 22.7, "mean_absolute_difference_in_changes_between_members_as_percent_of_their_mean_size": 149.5}}}]}